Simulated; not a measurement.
{"property": "local vibrational modes of a defect", "host": "diamond", "formula": "C", "defect": "a vacancy of C paired with an interstitial H", "symbol": "v_C–H_i", "charge": "-2", "space_group_of_the_host": "Fd-3m", "series": ["Local modes of an interstitial H paired with another defect, in diamond", "Local modes of v_C–H_i in diamond, by charge", "Local modes of v_C–H_i(-2) across hosts"], "method": "Every value is calculated by DFT, and not measured, in the plane-wave PAW program VASP 6.6.1, and is in the meta-GGA r²SCAN unless it's under another method's name. The cell has 216 sites, on the lattice of r²SCAN in our DFT code, with one mean-value k-point, a cutoff of 500 eV and the PAW files C_GW_new and H_GW. Its charge has a uniform background, and its forces no correction for that. Each run began with a rough one in PBEsol, from neutral atoms, whose mismatch in charge can set off a BRMIX warning there. The form and spin that it starts from were the lowest at this charge in HSE06, in a search of many sites, shapes and spins in our DFT code, on an earlier build, in which this charge is stable for some Fermi levels. That leaves out states whose carrier spreads into the host's bands. Such a search misses a lower form in about 4% of cases. r²SCAN relaxed that start, and moved the light atom (H#1) by ±0.02 Å along three axes. The other force constants began as the perfect supercell's in r²SCAN, with guessed springs for new bonds. Those that a local mode needs were then calculated, by further moves along it, until at least 95% of it lay along calculated moves. That analysis is by our own code. To compare methods, the GGAs PBEsol and RPBE were each set to relax the defect in that cell, and to move it there along the highest of those modes, up to three (only the highest of a degenerate set), allowing for a small change in their shape. All keep that one lattice. Each method's own would change its values. A stretch's anharmonic levels solve Schrödinger's equation on r²SCAN's curve along that mode alone. That leaves out its coupling to bends, rotation and the neighbours' own motion, which matters most for H between two atoms or in a strong hydrogen bond. There is no dispersion term, spin–orbit coupling, temperature or zero-point expansion of the lattice.", "lab_check": "For modes of H, r²SCAN passed a check against 43 measured lines, mostly stretches, in Si, Ge, III–V and II–VI compounds and oxides. Taking the anharmonic fundamental where one is given, it was 3.3% off on average and 12% at worst, and its changes between defects in one host were 15% off, with the right sign in all 61 that were over 3%. Ten of those stretches have only a harmonic value, which was 5% too high on average. With the same anharmonic shifts, HSE06 was about 4% off (mostly too high), PBEsol 6% (mostly too low) and RPBE 3%. Over both H and heavier atoms, 45 isotope shifts were 4.6% off. Most of the measured lines were read in abstracts, reviews and tables, and no mode in a gap of the host's bands was among them.", "known_error": "Most defects' modes in such crystals differ by under 3% between this cell and a smaller one. But among those for which the smaller was given up, as here, they differed by up to 15%, and no cell larger than this one was tried. Harder PAW files at 950 eV changed 115 defects' modes by 0.5% on average and 7% at most. Moving every atom changed three defects' by at most 0.2%. A mode near a band's edge can count as local in one cell and not in another, and one can be missed if it's weakly localised, above all in a gap, or if it lies mostly on a displaced neighbour. Under 1,000 cm⁻¹ HSE06's values, which come from its forces, are now and then rough. ", "definitions": "A local mode here lies outside the perfect crystal's phonon bands (over 1% above their top, or in a gap and 2.5% clear of them), and has at least 30% of its kinetic energy on the light atoms and their neighbours. The defect's other atoms may have modes of their own, which are given apart, and only where they were calculated and lie over 2% above the bands. The point group is that of the atoms within about 3 Å of the defect, to 0.05 Å. Modes that it makes degenerate are given as one, at their mean, since the cell's shape and its k-points can split them, and can lower the point group too. Wavenumbers are harmonic unless they're called anharmonic, and are for each element's commonest isotope. Whether a mode shows in infrared absorption or Raman scattering isn't calculated. A light atom's force constants and own wavenumbers are with every other atom held, along its three principal axes, and aren't lines of a spectrum. Its quartiles are those of the wavenumbers among which its kinetic energy along that axis is shared once all atoms move. Inside the host's bands these are rough, since they rest mostly on the perfect crystal's force constants, and are no sharp lines. A small v is a vacancy.", "notes": ["A smaller cell, of 96 sites, was tried first and given up. A light atom's bond came out 1.0% off the search's.", "In a cell of 96 sites with one k-point the defect turned to a like direction, which our test didn't accept as the same state, so the methods aren't compared there, and HSE06 wasn't run."], "structure_in_r²SCAN": {"shape": "One H lies between the sites, with 1 C at 1.10 Å. A 4-fold site of C is empty, 0.57 Å from the H.", "point_group": "Cs", "atoms_Å": {"H#1": "0.000 0.000 0.000", "C#2": "-0.674 0.674 -0.540", "C#3": "-0.667 -1.206 1.399", "C#4": "1.206 0.667 1.399"}, "largest_force_left_eV/Å": 0.003}, "electrons_in_r²SCAN": {"net_spin_μB": 1, "moments_in_the_atoms'_spheres_μB": {"C#3": 0.28, "C#4": 0.28}, "least_gap_within_one_spin_at_the_k_point_eV": 0.46, "energies_of_other_net_spins_above_it_unrelaxed_eV": {"3 μB": 2.02}}, "top_of_the_host's_phonon_bands_in_r²SCAN": "1349 cm⁻¹, from the force constants of a perfect cell of 216 sites.", "local_modes": [{"r²SCAN_wavenumber_cm⁻¹": 2782, "degeneracy": 1, "lies": "106% above the host's phonon bands", "motion": "It mainly stretches C#2–H#1.", "shares_of_its_kinetic_energy": {"H#1": 0.92, "C#2": 0.08}, "moves_for_a_longest_of_1": {"H#1": "0.57 -0.57 0.59", "C#2": "-0.05 0.05 -0.04"}, "changes_of_bonds_with_those_moves": {"H#1–C#2": 1.08}, "direction_of_H#1's_move": "1° from a ⟨111⟩ direction", "isotopes_in_r²SCAN": [{"change": "D in place of H at H#1", "wavenumber_cm⁻¹": 2052, "shift_cm⁻¹": -730.2, "ratio_of_H's_to_D's": 1.356}, {"change": "¹³C in place of ¹²C at C#2", "wavenumber_cm⁻¹": 2774, "shift_cm⁻¹": -8.3}], "anharmonic_in_r²SCAN": {"fundamental_cm⁻¹": "not given, as the stretch pulls on the neighbours too hard for one coordinate to describe it, which makes its harmonic value rough too", "change_in_C#2–H#1_in_Å_and_energy_in_eV": ["-0.288 2.276", "-0.144 0.396", "0.000 0.000", "0.144 0.195", "0.288 0.538", "0.433 0.822", "0.577 0.989"]}, "by_method_cm⁻¹": {"r²SCAN": 2782, "PBEsol": 2552, "RPBE": 2702}, "methods'_range_as_%_of_their_mean": 8.6}, {"r²SCAN_wavenumber_cm⁻¹": 1453, "degeneracy": 1, "lies": "8% above the host's phonon bands", "motion": "H#1 moves across its bond to C#2: a bend, or wag.", "shares_of_its_kinetic_energy": {"H#1": 0.76, "C#2": 0.1}, "moves_for_a_longest_of_1": {"H#1": "-0.71 -0.71 0.00", "C#2": "0.07 0.07 0.00"}, "direction_of_H#1's_move": "0° from a ⟨110⟩ direction", "isotopes_in_r²SCAN": [{"change": "D in place of H at H#1", "no_value": "It then mixes with other modes, or no longer counts as local."}, {"change": "¹³C in place of ¹²C at C#2", "wavenumber_cm⁻¹": 1449, "shift_cm⁻¹": -4.9}], "by_method_cm⁻¹": {"r²SCAN": 1453, "PBEsol": 1399, "RPBE": 1420}, "methods'_range_as_%_of_their_mean": 3.8}], "light_atoms_in_r²SCAN": [{"atom": "H#1", "neighbours_Å": {"C#2": 1.096}, "principal_axes": [{"axis": "-0.57 0.57 -0.60", "force_constant_eV/Å²": 26.6, "own_wavenumber_cm⁻¹": 2681, "quartiles_cm⁻¹": [2780, 2780, 2780]}, {"axis": "0.71 0.71 0.00", "force_constant_eV/Å²": 6.92, "own_wavenumber_cm⁻¹": 1366, "quartiles_cm⁻¹": [1450, 1450, 1450]}, {"axis": "-0.42 0.42 0.80", "force_constant_eV/Å²": 3.72, "own_wavenumber_cm⁻¹": 1002, "quartiles_cm⁻¹": [840, 1000, 1120]}], "harmonic_zero_point_energy_saved_by_D_meV": 89}], "bonds_by_method_Å": {"H#1–C#2": {"r²SCAN": 1.096, "PBEsol": 1.123, "RPBE": 1.105}}, "host_crystal": {"primitive_cell_Å": ["0.0000 1.7799 -1.7799", "-1.7799 -1.7799 0.0000", "0.0000 1.7799 1.7799"], "supercell_matrices": {"216 sites": [[-3, 0, 3], [-3, 0, -3], [-3, -6, -3]]}}, "run_times": ["r²SCAN relaxation, force constants and local modes, in VASP, in the small cell (96 atoms): 2,502 s on 16 vCPUs (AMD EPYC).", "r²SCAN relaxation, force constants and local modes, in VASP, in the main cell (216 atoms): 10,071 s on 16 vCPUs (Intel Xeon).", "r²SCAN relaxation and displacements, in VASP, in the small cell (96 atoms): 1,151 s on 16 vCPUs (AMD EPYC).", "PBEsol relaxation and displacements, in VASP, in the main cell (216 atoms): 2,627 s on 16 vCPUs (Intel Xeon).", "RPBE relaxation and displacements, in VASP, in the main cell (216 atoms): 2,246 s on 16 vCPUs (Intel Xeon).", "r²SCAN single point at another spin, in VASP, in the main cell (216 atoms): 379 s on 16 vCPUs (Intel Xeon)."]}